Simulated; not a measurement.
{"step": "MoO(NH3)* → MoO(NH2)* + H*", "face": "β-Mo₂N(001)", "method": "r²SCAN+rVV10 single points in two plane-wave PAW programs, our DFT code and VASP 6.6.1 (at 600 eV, mostly on its GW or hard potentials, with real-space projectors and from a rough start in RPBE), on a saddle and the minima on its two sides, as rev-vdW-DF2 made them from a learned potential's path. They share the slab of 108 atoms, the k-mesh and the smearing. Both values are without spin, so that they can be compared. rev-vdW-DF2 found no moment at the saddle, though r²SCAN may have a lower, magnetic state. The minima needn't be the lowest states of the reactants and products, and a star marks what is adsorbed. This tests the programs, and says nothing of the functional's own error.", "bonded": {"before": "Mo to 4 Mo; O to 1 Mo", "top": "Mo to 4 Mo; N to 1 Mo; H to 1 Mo; O to 1 Mo", "after": "Mo to 4 Mo; N to 1 Mo; H to 4 Mo; O to 1 Mo"}, "top_above_the_minimum_before_it_eV": {"our DFT code": 0.312, "VASP": 0.308, "difference": "0.004 eV, 1.3% of their mean size"}, "top_above_the_minimum_after_it_eV": {"our DFT code": 1.709, "VASP": 1.707, "difference": "0.002 eV, 0.1% of their mean size"}, "run_times": ["r²SCAN+rVV10 single point on a slab in our DFT code, with a search for lower electronic states, 3 runs (114 atoms): 379 to 446 s each on 16 vCPUs (Intel Xeon)."]}